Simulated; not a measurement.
{"formula": "Cs2LiHg3F12", "space_group": "R-3", "property": "band gap", "method": {"name": "HSE06, without phonons or spin–orbit coupling, but for the values that name the coupling", "program": "dft", "known_error": "We have no test on such magnets, and in our tests on 44 magnetic insulators of 3d metals HSE06 missed the measured gap by 0.7 eV on average."}, "notes": ["Whether the gap is direct is judged in the zone of the magnetic cell, which is twice as large as the crystal's primitive cell and folds its bands.", "That is with the moments along c, and is only an estimate, since a magnet's band edges may be other states in the two methods.", "The remaining notes are on the crystal's structure and ground state.", "r²SCAN can choose the wrong magnetic order, or give one to a crystal that really has none."], "values": {"band_gap_eV": 2.3, "gap_type": "indirect, but nearly direct", "least_direct_gap_eV": 2.33, "band_gap_with_spin_orbit_eV": 2.25, "sizes_of_the_largest_moments_within_atomic_spheres_μB": {"Hg": 0.35, "F": 0.18}}, "structure": {"cell": {"a": 7.886, "c": 17.256}, "sites": [["Cs", "6c", 0, 0, 0.3703], ["Li", "3a", 0, 0, 0], ["Hg", "9d", 0.5, 0, 0.5], ["F", "18f", 0.0015, 0.2083, 0.0695], ["F", "18f", 0.0726, 0.4952, 0.8937]], "relaxed_in": "r²SCAN", "starting_structure": "a guess, made by putting other elements into another crystal's structure, and relaxing or resizing it with learned potentials"}, "ground_state": {"method": "r²SCAN", "program": "dft", "energy_above_hull_meV_per_atom": 0, "band_gap_eV": 1.0, "band_gap_with_spin_orbit_eV": 0.95, "magnetic_order": "antiferromagnetic"}, "notes_on_the_results": {"notes": ["The gap with spin–orbit coupling is HSE06's, less the 0.05 eV that the coupling takes from the gap in r²SCAN on this structure."]}, "run_times": {"this_property": ["HSE06 single point with band energies (36 atoms, 16 k-points, bands at 2 k-points, spin-polarised): 3.3 min on 32 vCPUs (Intel Xeon)."]}}